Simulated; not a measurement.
{"material": "P6₃mc ZnO(11-20) on F-43m AlP(110)", "family": "junctions of semiconductors and insulators", "design": {"substrate": "AlP", "film": "ZnO", "fit": 1}, "method": "One abrupt interface between two stoichiometric slabs in vacuum, at 0 K, with the film strained to the substrate. Indices are on the axes of each space group's standard setting. Each crystal was relaxed beforehand in r²SCAN+rVV10 in VASP. The learned potential PET-MAD ranked its faces and endings, and with D3 chose the arrangement, and but for magnetic metals and some other magnets set the film's thinning and inner displacements and each slab's far face, which DFT holds as they are. r²SCAN+rVV10 in our DFT code (PAW, 480 eV, dipole correction) relaxed up to 6 Å on each side of the interface, and the same atoms of each slab alone, for up to three pairs of endings. The values are those of the pair with the highest work of separation less the cost of its two cuts, which is the potential's less what the bare slabs gain in DFT. Band edges are those of the unstrained bulk crystals in HSE06, plus any spin–orbit shift from r²SCAN in VASP, lined up by the atoms' potentials in each slab's middle, and followed to the interface along any field there.", "check_against_measurements": {"summary": "The valence offsets were compared with published measurements on 103 pairs, whatever face was measured, and the conduction offsets on 40, many of them derived from measured gaps. They were 0.91 and 0.93 eV off (root mean square). Half of the valence offsets were within 0.38 eV, but 19 missed by over 1 eV, and the worst by 3.9 eV. Sorted afterwards, those with a face that is said to be made neutral by a partly filled plane, or with a warning of a field, did no better than predicting no change, and those with a gap of over 6 eV were about 1.2 eV off. The work and the dipole are unchecked. About a fifth of the library was added after this comparison: most of its magnets, ordered alloys and semimetals, every crystal of over 24 atoms, and those with Pr, Nd or a noble gas.", "properties": {"valence offset": {"bar": "missed, with a mean error in a change of 0.92 eV, against a bar of 0.35 and 1.76 for predicting no change", "least_change_taken_as_resolved": "0.95 eV"}, "conduction offset": {"bar": "missed, with a mean error in a change of 0.70 eV, against a bar of 0.35 and 1.42 for predicting no change", "least_change_taken_as_resolved": "0.95 eV"}}}, "known_limit": "Our DFT code often warns that a k-mesh, which is shifted off Γ, lacks the crystal's symmetry. For 107 bulk crystals with that warning, the HSE06 gaps were within 0.1 eV of VASP's. Its effect on the slabs is untested.", "warnings": ["Nothing tests how far the two crystals would react in time, or whether this interface could be grown. Other faces, endings or oxygen contents can give very different values."], "caution": "Some of these results are doubtful; see the notes after them.", "substrate": {"formula": "AlP", "space_group": "F-43m", "lattice_lengths_A": [5.464, 5.464, 5.464], "face": "(110)", "cells_in_the_ending": 1, "outer_planes_before_relaxing": "AlP, AlP at 1.9 Å", "on_the_relaxed_bare_face": "each element's outermost atom lies at a depth of 0.0 Å for P and 0.6 Å for Al", "hse06_gap_eV": 2.27, "r2scan_rvv10_gap_without_spin_orbit_coupling_eV": 1.86, "spin_orbit_coupling_included": false, "bare_ionisation_energy_eV": 6.29, "bare_electron_affinity_eV": 4.03}, "film": {"formula": "ZnO", "space_group": "P6_3mc", "lattice_lengths_A": [3.232, 3.232, 5.202], "face": "(11-20)", "cells_in_the_ending": 1, "outer_planes_before_relaxing": "Zn₂O₂, Zn₂O₂ at 1.6 Å", "on_the_relaxed_bare_face": "each element's outermost atom lies at a depth of 0.0 Å for O and 0.2 Å for Zn", "note": "The lattice lengths are the unstrained crystal's, and the bare levels the strained film's.", "hse06_gap_eV": 2.52, "r2scan_rvv10_gap_without_spin_orbit_coupling_eV": 1.19, "spin_orbit_coupling_included": true, "bare_ionisation_energy_eV": 7.15, "bare_electron_affinity_eV": 4.63}, "fit": "3 cells of ZnO(11-20) on 4 of AlP(110), with [1-100] along [001], in 84.4 Å² and 248 atoms; the film is strained by −1.0% and −2.4% in the plane and +2.1% along its normal", "values": {"valence_offset_eV": -1.44, "conduction_offset_eV": -1.19, "work_of_separation_J_per_m2": 1.56, "shortest_distance_across_A": 1.76, "interface_dipole_eV": -0.58, "alignment": "staggered (type II), with the lower conduction edge in ZnO and the higher valence edge in AlP"}, "standard_errors": {}, "definitions": {"valence_offset_eV": "The film's valence edge less the substrate's.", "conduction_offset_eV": "The film's conduction edge less the substrate's.", "work_of_separation_J_per_m2": "The energy to part the interface into two relaxed slabs, with the film still strained.", "shortest_distance_across_A": "The shortest distance between an atom of the substrate and one of the film.", "interface_dipole_eV": "How far joining raises the film's levels against the substrate's, from where a common vacuum level puts them."}, "search": ["the learned potential PET-MAD, with D3's dispersion, relaxed 32 placings, and has a work of separation of 1.53 J/m² for this one", "AlP ends, before relaxing and in one cell of its face, in AlP, AlP at 1.9 Å", "ZnO ends, before relaxing and in one cell of its face, in Zn₂O₂, Zn₂O₂ at 1.6 Å"], "other_endings": [], "bonding": "shortest distance across 1.76 Å (O–Al, the film's atom first); contacts within 1.17 times their covalent radii and 0.7 Å of both atoms' shortest: O–Al 4.7 per nm² at 1.76–1.86 Å, Zn–P 5.9 per nm² at 2.32–2.55 Å", "structure": {"cell_A": [[0.0, 5.464, 0.0], [-15.453, 0.0, 0.0], [0.0, 0.0, 53.76]], "symbols": "Al P Al P Al P Al P Al P Al P Al P Al P Al P Al P Al P Al P Al P Al P Al P Al P Al P Al P Al P Al P Al P Al P Al P Al P Al P Al P Al P Al P Al P Al P Al P Al P Al P Al P Al P Al P Al P Al P Al P Al P Zn Zn O O Zn Zn O O Zn Zn O O Zn Zn O O Zn Zn O O Zn Zn O O Zn Zn O O Zn Zn O O Zn Zn O O Zn Zn O O Zn Zn O O Zn Zn O O Zn Zn O O Zn Zn O O Zn Zn O O Zn Zn O O Zn Zn O O Zn Zn O O Zn Zn O O Zn Zn O O Zn Zn O O Zn Zn O O Zn Zn O O Zn Zn O O Zn Zn O O Zn Zn O O Zn Zn O O Zn Zn O O Zn Zn O O Zn Zn O O Zn Zn O O Zn Zn O O Zn Zn O O Zn Zn O O Zn Zn O O Zn Zn O O Zn Zn O O Zn Zn O O Zn Zn O O Zn Zn O O Zn Zn O O Zn Zn O O", "substrate_atoms": 80, "positions_from_the_learned_potential_A": [[-9.66, 2.33, 7.12], [-11.6, 1.22, 6.52], [-11.59, 0.0, 8.54], [-9.66, 4.1, 8.63], [-9.66, 2.72, 10.57], [-11.59, 1.34, 10.53], [-11.59, 0.0, 12.48], [-9.66, 4.1, 12.48], [-9.66, 2.73, 14.41], [-11.59, 1.37, 14.41], [-11.59, 0.0, 16.34], [-9.66, 4.1, 16.34], [-9.66, 2.73, 18.27], [-11.59, 1.37, 18.27], [-11.62, 5.45, 20.2], [-9.69, 4.08, 20.14], [-9.63, 2.55, 21.91], [-11.59, 1.29, 22.18], [-11.22, 5.25, 24.0], [-9.56, 3.72, 23.85], [-5.8, 2.33, 7.12], [-7.73, 1.22, 6.52], [-7.73, 0.0, 8.54], [-5.8, 4.1, 8.63], [-5.79, 2.72, 10.57], [-7.73, 1.34, 10.53], [-7.73, 0.0, 12.48], [-5.8, 4.1, 12.48], [-5.8, 2.73, 14.41], [-7.73, 1.37, 14.41], [-7.73, 0.0, 16.34], [-5.8, 4.1, 16.34], [-5.8, 2.73, 18.27], [-7.73, 1.37, 18.27], [-7.7, 5.35, 20.07], [-5.75, 4.07, 20.19], [-5.85, 2.67, 22.1], [-7.7, 1.22, 21.93], [-7.91, 5.35, 23.81], [-5.9, 3.87, 24.12], [-1.94, 2.33, 7.12], [-3.87, 1.22, 6.52], [-3.86, 0.0, 8.54], [-1.93, 4.1, 8.63], [-1.93, 2.72, 10.57], [-3.86, 1.34, 10.53], [-3.86, 0.0, 12.48], [-1.93, 4.1, 12.48], [-1.93, 2.73, 14.41], [-3.86, 1.37, 14.41], [-3.86, 0.0, 16.34], [-1.93, 4.1, 16.34], [-1.93, 2.73, 18.27], [-3.86, 1.37, 18.27], [-3.85, 0.05, 20.26], [-1.93, 4.13, 20.24], [-1.98, 2.88, 22.28], [-3.89, 1.42, 22.24], [-4.12, 5.39, 24.09], [-1.96, 4.36, 24.14], [-13.53, 2.33, 7.12], [-0.0, 1.22, 6.52], [-0.0, 0.0, 8.54], [-13.52, 4.1, 8.63], [-13.52, 2.72, 10.57], [-15.45, 1.34, 10.53], [0.0, 0.0, 12.48], [-13.52, 4.1, 12.48], [-13.52, 2.73, 14.41], [0.0, 1.37, 14.41], [0.0, 0.0, 16.34], [-13.52, 4.1, 16.34], [-13.52, 2.73, 18.27], [0.0, 1.37, 18.27], [-0.01, 0.07, 20.28], [-13.54, 4.11, 20.22], [-13.45, 2.81, 22.22], [-15.45, 1.57, 22.19], [-15.41, 0.13, 24.04], [-13.52, 4.25, 24.14], [-14.63, 4.87, 47.0], [-1.75, 3.46, 47.0], [-2.51, 5.16, 47.24], [-15.38, 3.17, 47.24], [-14.78, 2.31, 45.62], [-1.9, 0.55, 45.62], [-2.51, 2.4, 45.57], [-15.39, 0.46, 45.57], [-14.77, 5.07, 43.91], [-1.89, 3.25, 43.91], [-2.5, 5.12, 43.94], [-15.37, 3.2, 43.94], [-14.78, 2.35, 42.29], [-1.9, 0.5, 42.29], [-2.5, 2.37, 42.29], [-15.38, 0.49, 42.29], [-14.78, 5.09, 40.64], [-1.9, 3.24, 40.64], [-2.5, 5.1, 40.64], [-15.38, 3.22, 40.64], [-14.78, 2.35, 38.99], [-1.9, 0.5, 38.99], [-2.5, 2.37, 38.99], [-15.38, 0.49, 38.99], [-14.78, 5.09, 37.34], [-1.9, 3.24, 37.34], [-2.5, 5.1, 37.34], [-15.38, 3.22, 37.34], [-14.78, 2.35, 35.69], [-1.9, 0.5, 35.69], [-2.5, 2.37, 35.69], [-15.38, 0.49, 35.68], [-14.78, 5.09, 34.03], [-1.9, 3.24, 34.04], [-2.5, 5.1, 34.04], [-15.38, 3.22, 34.03], [-14.78, 2.35, 32.38], [-1.9, 0.5, 32.39], [-2.5, 2.37, 32.38], [-15.38, 0.49, 32.38], [-14.74, 5.12, 30.73], [-1.85, 3.26, 30.77], [-2.51, 5.1, 30.75], [-15.34, 3.26, 30.72], [-14.7, 2.46, 29.04], [-1.83, 0.56, 29.19], [-2.46, 2.4, 29.13], [-15.34, 0.6, 29.1], [-14.87, 5.2, 27.44], [-1.87, 3.2, 27.41], [-2.39, 5.09, 27.56], [-15.38, 3.33, 27.41], [-14.57, 2.72, 25.73], [-1.93, 0.57, 25.91], [-2.7, 2.26, 26.01], [-15.39, 0.83, 25.71], [-4.32, 4.87, 47.0], [-6.9, 3.46, 47.0], [-7.66, 5.16, 47.24], [-5.08, 3.17, 47.24], [-4.47, 2.31, 45.62], [-7.05, 0.55, 45.62], [-7.66, 2.4, 45.57], [-5.09, 0.46, 45.57], [-4.46, 5.07, 43.91], [-7.04, 3.25, 43.91], [-7.65, 5.12, 43.94], [-5.07, 3.2, 43.94], [-4.48, 2.35, 42.29], [-7.05, 0.5, 42.29], [-7.65, 2.37, 42.29], [-5.08, 0.49, 42.29], [-4.48, 5.09, 40.64], [-7.05, 3.24, 40.64], [-7.65, 5.1, 40.64], [-5.08, 3.22, 40.64], [-4.48, 2.35, 38.99], [-7.05, 0.5, 38.99], [-7.65, 2.37, 38.99], [-5.08, 0.49, 38.99], [-4.48, 5.09, 37.34], [-7.05, 3.24, 37.34], [-7.65, 5.1, 37.34], [-5.08, 3.22, 37.34], [-4.48, 2.35, 35.69], [-7.05, 0.5, 35.69], [-7.65, 2.37, 35.69], [-5.08, 0.49, 35.68], [-4.48, 5.09, 34.03], [-7.05, 3.24, 34.04], [-7.65, 5.1, 34.04], [-5.08, 3.22, 34.03], [-4.48, 2.35, 32.38], [-7.05, 0.5, 32.39], [-7.65, 2.37, 32.38], [-5.08, 0.49, 32.38], [-4.47, 5.09, 30.74], [-7.05, 3.24, 30.79], [-7.68, 5.09, 30.75], [-5.09, 3.23, 30.72], [-4.39, 2.37, 29.1], [-7.05, 0.5, 29.16], [-7.69, 2.32, 29.14], [-5.09, 0.53, 29.07], [-4.29, 5.14, 27.51], [-6.93, 3.36, 27.8], [-7.67, 5.07, 27.49], [-5.07, 3.31, 27.48], [-4.52, 2.63, 25.67], [-6.6, 0.23, 26.03], [-8.02, 1.07, 25.11], [-4.75, 0.6, 25.7], [-9.48, 4.87, 47.0], [-12.05, 3.46, 47.0], [-12.81, 5.16, 47.24], [-10.23, 3.17, 47.24], [-9.62, 2.31, 45.62], [-12.2, 0.55, 45.62], [-12.81, 2.4, 45.57], [-10.24, 0.46, 45.57], [-9.62, 5.07, 43.91], [-12.19, 3.25, 43.91], [-12.8, 5.12, 43.94], [-10.22, 3.2, 43.94], [-9.63, 2.35, 42.29], [-12.2, 0.5, 42.29], [-12.81, 2.37, 42.29], [-10.23, 0.49, 42.29], [-9.63, 5.09, 40.64], [-12.2, 3.24, 40.64], [-12.81, 5.1, 40.64], [-10.23, 3.22, 40.64], [-9.63, 2.35, 38.99], [-12.2, 0.5, 38.99], [-12.81, 2.37, 38.99], [-10.23, 0.49, 38.99], [-9.63, 5.09, 37.34], [-12.2, 3.24, 37.34], [-12.81, 5.1, 37.34], [-10.23, 3.22, 37.34], [-9.63, 2.35, 35.69], [-12.2, 0.5, 35.69], [-12.81, 2.37, 35.69], [-10.23, 0.49, 35.68], [-9.63, 5.09, 34.03], [-12.2, 3.24, 34.04], [-12.81, 5.1, 34.04], [-10.23, 3.22, 34.03], [-9.63, 2.35, 32.38], [-12.2, 0.5, 32.39], [-12.81, 2.37, 32.38], [-10.23, 0.49, 32.38], [-9.67, 5.09, 30.7], [-12.18, 3.22, 30.77], [-12.78, 5.07, 30.77], [-10.2, 3.2, 30.69], [-9.68, 2.3, 29.04], [-12.18, 0.45, 29.12], [-12.74, 2.31, 29.16], [-10.2, 0.41, 28.95], [-9.68, 5.04, 27.21], [-12.07, 3.1, 27.48], [-12.9, 4.87, 27.65], [-10.07, 3.11, 27.28], [-9.65, 2.16, 25.57], [-12.65, 0.3, 26.0], [-12.8, 2.12, 26.07], [-10.66, 0.41, 25.61]], "relaxed_positions_A": [[-9.66, 2.33, 7.12], [-11.6, 1.22, 6.52], [-11.59, 0.0, 8.54], [-9.66, 4.1, 8.63], [-9.66, 2.72, 10.57], [-11.59, 1.34, 10.53], [-11.59, 0.0, 12.48], [-9.66, 4.1, 12.48], [-9.66, 2.73, 14.41], [-11.59, 1.37, 14.41], [-11.59, 0.0, 16.34], [-9.66, 4.1, 16.34], [-9.66, 2.73, 18.27], [-11.59, 1.37, 18.27], [-11.63, 5.45, 20.2], [-9.69, 4.09, 20.15], [-9.63, 2.54, 21.91], [-11.6, 1.29, 22.19], [-11.22, 5.25, 24.01], [-9.55, 3.72, 23.87], [-5.8, 2.33, 7.12], [-7.73, 1.22, 6.52], [-7.73, 0.0, 8.54], [-5.8, 4.1, 8.63], [-5.79, 2.72, 10.57], [-7.73, 1.34, 10.53], [-7.73, 0.0, 12.48], [-5.8, 4.1, 12.48], [-5.8, 2.73, 14.41], [-7.73, 1.37, 14.41], [-7.73, 0.0, 16.34], [-5.8, 4.1, 16.34], [-5.8, 2.73, 18.27], [-7.73, 1.37, 18.27], [-7.7, 5.35, 20.08], [-5.75, 4.07, 20.2], [-5.85, 2.67, 22.1], [-7.7, 1.22, 21.95], [-7.9, 5.35, 23.84], [-5.91, 3.86, 24.13], [-1.94, 2.33, 7.12], [-3.87, 1.22, 6.52], [-3.86, 0.0, 8.54], [-1.93, 4.1, 8.63], [-1.93, 2.72, 10.57], [-3.86, 1.34, 10.53], [-3.86, 0.0, 12.48], [-1.93, 4.1, 12.48], [-1.93, 2.73, 14.41], [-3.86, 1.37, 14.41], [-3.86, 0.0, 16.34], [-1.93, 4.1, 16.34], [-1.93, 2.73, 18.27], [-3.86, 1.37, 18.27], [-3.84, 0.05, 20.26], [-1.94, 4.12, 20.25], [-1.98, 2.89, 22.29], [-3.88, 1.41, 22.25], [-4.13, 5.39, 24.11], [-1.98, 4.35, 24.17], [-13.53, 2.33, 7.12], [-0.0, 1.22, 6.52], [-0.0, 0.0, 8.54], [-13.52, 4.1, 8.63], [-13.52, 2.72, 10.57], [-15.45, 1.34, 10.53], [0.0, 0.0, 12.48], [-13.52, 4.1, 12.48], [-13.52, 2.73, 14.41], [0.0, 1.37, 14.41], [0.0, 0.0, 16.34], [-13.52, 4.1, 16.34], [-13.52, 2.73, 18.27], [0.0, 1.37, 18.27], [-0.01, 0.07, 20.28], [-13.54, 4.1, 20.23], [-13.46, 2.81, 22.22], [-15.46, 1.56, 22.2], [-15.43, 0.13, 24.07], [-13.53, 4.26, 24.15], [-14.59, 4.88, 47.02], [-1.72, 3.47, 47.02], [-2.47, 5.17, 47.26], [-15.35, 3.18, 47.26], [-14.74, 2.33, 45.64], [-1.87, 0.56, 45.64], [-2.48, 2.41, 45.59], [-15.36, 0.48, 45.59], [-14.73, 5.08, 43.93], [-1.86, 3.27, 43.93], [-2.46, 5.13, 43.97], [-15.34, 3.22, 43.96], [-14.75, 2.37, 42.31], [-1.87, 0.52, 42.31], [-2.47, 2.38, 42.31], [-15.35, 0.5, 42.31], [-14.75, 5.1, 40.66], [-1.87, 3.25, 40.66], [-2.47, 5.11, 40.66], [-15.35, 3.23, 40.66], [-14.75, 2.37, 39.01], [-1.87, 0.52, 39.01], [-2.47, 2.38, 39.01], [-15.35, 0.5, 39.01], [-14.75, 5.1, 37.36], [-1.87, 3.25, 37.36], [-2.47, 5.11, 37.36], [-15.35, 3.23, 37.36], [-14.75, 2.37, 35.71], [-1.87, 0.52, 35.71], [-2.47, 2.38, 35.71], [-15.35, 0.5, 35.71], [-14.75, 5.1, 34.06], [-1.87, 3.25, 34.06], [-2.47, 5.11, 34.06], [-15.35, 3.23, 34.06], [-14.75, 2.37, 32.41], [-1.87, 0.52, 32.41], [-2.47, 2.38, 32.41], [-15.35, 0.5, 32.41], [-14.71, 5.13, 30.74], [-1.82, 3.27, 30.78], [-2.49, 5.11, 30.79], [-15.31, 3.27, 30.75], [-14.67, 2.47, 29.05], [-1.82, 0.57, 29.2], [-2.46, 2.4, 29.17], [-15.32, 0.61, 29.12], [-14.88, 5.21, 27.44], [-1.86, 3.2, 27.43], [-2.38, 5.09, 27.6], [-15.37, 3.33, 27.43], [-14.57, 2.72, 25.73], [-1.94, 0.57, 25.94], [-2.74, 2.24, 26.09], [-15.4, 0.84, 25.74], [-4.29, 4.88, 47.02], [-6.87, 3.47, 47.02], [-7.62, 5.17, 47.26], [-5.05, 3.18, 47.26], [-4.44, 2.33, 45.64], [-7.02, 0.56, 45.64], [-7.63, 2.41, 45.59], [-5.05, 0.48, 45.59], [-4.43, 5.08, 43.93], [-7.01, 3.27, 43.93], [-7.61, 5.13, 43.97], [-5.04, 3.22, 43.96], [-4.44, 2.37, 42.31], [-7.02, 0.52, 42.31], [-7.62, 2.38, 42.31], [-5.05, 0.5, 42.31], [-4.44, 5.1, 40.66], [-7.02, 3.25, 40.66], [-7.62, 5.11, 40.66], [-5.05, 3.23, 40.66], [-4.44, 2.37, 39.01], [-7.02, 0.52, 39.01], [-7.62, 2.38, 39.01], [-5.05, 0.5, 39.01], [-4.44, 5.1, 37.36], [-7.02, 3.25, 37.36], [-7.62, 5.11, 37.36], [-5.05, 3.23, 37.36], [-4.44, 2.37, 35.71], [-7.02, 0.52, 35.71], [-7.62, 2.38, 35.71], [-5.05, 0.5, 35.71], [-4.44, 5.1, 34.06], [-7.02, 3.25, 34.06], [-7.62, 5.11, 34.06], [-5.05, 3.23, 34.06], [-4.44, 2.37, 32.41], [-7.02, 0.52, 32.41], [-7.62, 2.38, 32.41], [-5.05, 0.5, 32.41], [-4.44, 5.1, 30.75], [-7.03, 3.25, 30.8], [-7.66, 5.09, 30.78], [-5.07, 3.24, 30.74], [-4.39, 2.39, 29.1], [-7.04, 0.5, 29.18], [-7.68, 2.32, 29.17], [-5.07, 0.53, 29.08], [-4.29, 5.14, 27.51], [-6.97, 3.35, 27.78], [-7.68, 5.08, 27.52], [-5.1, 3.32, 27.5], [-4.54, 2.64, 25.68], [-6.61, 0.28, 26.07], [-8.04, 1.06, 25.14], [-4.77, 0.59, 25.72], [-9.44, 4.88, 47.02], [-12.02, 3.47, 47.02], [-12.78, 5.17, 47.26], [-10.2, 3.18, 47.26], [-9.59, 2.33, 45.64], [-12.17, 0.56, 45.64], [-12.78, 2.41, 45.59], [-10.2, 0.48, 45.59], [-9.58, 5.08, 43.93], [-12.16, 3.27, 43.93], [-12.77, 5.13, 43.97], [-10.19, 3.22, 43.96], [-9.6, 2.37, 42.31], [-12.17, 0.52, 42.31], [-12.77, 2.38, 42.31], [-10.2, 0.5, 42.31], [-9.6, 5.1, 40.66], [-12.17, 3.25, 40.66], [-12.77, 5.11, 40.66], [-10.2, 3.23, 40.66], [-9.6, 2.37, 39.01], [-12.17, 0.52, 39.01], [-12.77, 2.38, 39.01], [-10.2, 0.5, 39.01], [-9.6, 5.1, 37.36], [-12.17, 3.25, 37.36], [-12.77, 5.11, 37.36], [-10.2, 3.23, 37.36], [-9.6, 2.37, 35.71], [-12.17, 0.52, 35.71], [-12.77, 2.38, 35.71], [-10.2, 0.5, 35.71], [-9.6, 5.1, 34.06], [-12.17, 3.25, 34.06], [-12.77, 5.11, 34.06], [-10.2, 3.23, 34.06], [-9.6, 2.37, 32.41], [-12.17, 0.52, 32.41], [-12.77, 2.38, 32.41], [-10.2, 0.5, 32.41], [-9.64, 5.09, 30.71], [-12.15, 3.24, 30.78], [-12.75, 5.09, 30.79], [-10.18, 3.2, 30.72], [-9.67, 2.3, 29.06], [-12.17, 0.46, 29.12], [-12.71, 2.31, 29.18], [-10.19, 0.4, 28.97], [-9.68, 5.05, 27.2], [-12.06, 3.11, 27.5], [-12.91, 4.87, 27.68], [-10.05, 3.11, 27.31], [-9.68, 2.16, 25.59], [-12.66, 0.29, 26.02], [-12.82, 2.11, 26.12], [-10.68, 0.4, 25.63]], "largest_force_eV_per_A": 0.023}, "notes_on_the_results": {"warnings": ["The joined cell has rearranged, moving an atom of O in ZnO by 1.5 Å, and another search could end elsewhere."]}, "run_times": ["structure search with the learned potential PET-MAD and D3 (248 atoms): 380 s on 16 vCPUs (Intel Xeon).", "r²SCAN+rVV10 potentials and edges of a bulk crystal in our DFT code, 2 runs (2 to 4 atoms): 4 to 12 s each on 16 vCPUs (AMD EPYC).", "HSE06 band edges of a bulk crystal in our DFT code, 2 runs (2 to 4 atoms): 4 to 13 s each on 16 vCPUs (AMD EPYC, Intel Xeon).", "r²SCAN+rVV10 relaxation of a slab in our DFT code, 3 runs (80 to 248 atoms): 29 to 575 s each on 16 vCPUs (AMD EPYC, Intel Xeon).", "r²SCAN+rVV10 single point of a slab in our DFT code, 3 runs (80 to 248 atoms): 26 to 223 s each on 16 vCPUs (AMD EPYC)."]}